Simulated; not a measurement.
{"material": "amorphous Mg₆₁Si₃₉ oxide", "family": "silicate, aluminate and oxynitride glasses", "design": {"Al": 0, "Mg": 61, "Sr": 0, "La": 0, "Y": 0, "Sc": 0, "Ta": 0, "Ti": 0, "nitrogen": 0}, "nominal_atomic_percent": {"Mg": 25.52, "Si": 16.32, "O": 58.16}, "method": "One small cell of this glass, which a learned potential quenched from the melt. r²SCAN in the DFT code relaxed the atoms without spin, in a cell whose volume the potential had set, and HSE06 was run on the result. A gap lies between a cell's highest filled and lowest empty levels at Γ, so tail and defect states count. The formation energy is from the elements' crystals and O₂ and N₂ molecules, with no correction. The quench is many orders of magnitude faster than any real melt's, and the glass has no hydrogen or pores, so a deposited film may be denser or lighter. This composition may crystallise or unmix when it is really melted.", "check_against_measurements": "None of these values has been checked against measurements.", "atoms_in_the_cell": {"Mg": 20, "O": 46, "Si": 13}, "shows_crystalline_order": false, "formation_energy_ev_per_atom": -2.947, "r2scan_gap_ev": 4.499, "hse06_gap_ev": 5.582, "relaxation": {"converged": true, "steps": 4, "energy_change_ev": -0.047, "largest_force_left_ev_per_angstrom": 0.049}, "structure_from_the_learned_potential": {"cubic_cell_side_angstrom": 9.87, "positions_angstrom": {"Mg": [[6.781, 8.509, 2.252], [7.684, 0.891, 7.478], [0.309, 4.748, 9.136], [2.22, 5.398, 1.932], [3.991, 3.515, 4.223], [7.634, 8.999, 5.21], [9.377, 6.199, 6.903], [3.17, 0.769, 8.04], [9.108, 6.293, 2.396], [1.179, 0.445, 0.868], [2.335, 7.625, 6.994], [3.775, 8.889, 1.101], [4.321, 5.17, 9.472], [5.446, 5.945, 6.451], [0.679, 2.961, 2.901], [5.803, 3.91, 1.773], [2.103, 3.625, 6.873], [7.224, 3.891, 8.875], [5.855, 1.283, 9.838], [7.201, 3.161, 4.508]], "O": [[7.519, 6.101, 5.972], [1.477, 0.077, 4.615], [0.848, 5.371, 3.421], [9.278, 3.049, 4.366], [2.342, 1.538, 9.607], [3.088, 6.468, 0.398], [0.817, 1.942, 6.404], [4.36, 7.524, 7.143], [9.081, 3.135, 9.27], [5.519, 6.493, 4.509], [7.932, 7.509, 3.781], [2.253, 4.093, 8.792], [2.919, 6.876, 3.797], [4.212, 0.475, 4.128], [2.432, 2.355, 3.73], [5.65, 2.508, 3.258], [5.526, 3.625, 5.581], [6.098, 2.273, 8.065], [7.412, 4.945, 3.394], [7.841, 7.255, 1.123], [1.043, 6.862, 5.679], [7.953, 0.695, 9.439], [4.68, 9.608, 8.861], [9.156, 9.693, 6.233], [5.371, 0.31, 1.642], [6.807, 0.09, 3.736], [5.131, 4.62, 7.815], [2.499, 0.098, 2.233], [2.722, 4.767, 5.337], [4.958, 7.638, 2.238], [9.597, 1.597, 1.565], [4.253, 3.302, 0.463], [1.148, 6.661, 8.29], [0.152, 4.32, 6.758], [1.889, 9.521, 7.113], [7.085, 2.691, 0.87], [0.607, 6.205, 0.904], [8.313, 5.741, 8.722], [1.801, 8.643, 0.135], [4.255, 4.998, 2.73], [6.242, 5.271, 0.312], [3.674, 2.384, 6.994], [7.991, 2.53, 6.409], [6.476, 9.246, 6.852], [1.728, 3.617, 1.363], [6.303, 7.516, 8.842]], "Si": [[0.821, 0.296, 6.09], [1.611, 7.071, 9.798], [2.659, 3.064, 0.153], [7.233, 6.499, 9.708], [5.109, 3.137, 7.086], [9.461, 3.002, 5.974], [1.799, 5.922, 4.63], [7.183, 6.193, 4.389], [4.427, 6.536, 3.26], [2.643, 0.748, 3.683], [5.507, 0.882, 3.181], [8.511, 1.989, 0.416], [5.447, 8.521, 7.879]]}}, "structure_relaxed_by_dft": {"cubic_cell_side_angstrom": 9.87, "positions_angstrom": {"Mg": [[6.776, 8.505, 2.252], [7.689, 0.904, 7.488], [0.318, 4.723, 9.133], [2.222, 5.379, 1.929], [3.99, 3.503, 4.246], [7.638, 9.015, 5.197], [9.375, 6.198, 6.904], [3.161, 0.781, 8.028], [9.125, 6.313, 2.395], [1.174, 0.436, 0.852], [2.316, 7.642, 6.991], [3.765, 8.885, 1.099], [4.322, 5.166, 9.482], [5.444, 5.946, 6.452], [0.691, 2.92, 2.899], [5.791, 3.898, 1.782], [2.11, 3.634, 6.878], [7.217, 3.891, 8.901], [5.851, 1.285, 9.841], [7.204, 3.154, 4.512]], "O": [[7.515, 6.11, 5.973], [1.478, 0.074, 4.605], [0.856, 5.363, 3.432], [9.283, 3.052, 4.357], [2.331, 1.54, 9.592], [3.085, 6.459, 0.404], [0.827, 1.955, 6.391], [4.352, 7.532, 7.13], [9.07, 3.135, 9.295], [5.521, 6.502, 4.516], [7.936, 7.507, 3.784], [2.262, 4.099, 8.795], [2.918, 6.881, 3.782], [4.212, 0.459, 4.122], [2.44, 2.345, 3.744], [5.645, 2.497, 3.267], [5.535, 3.634, 5.594], [6.097, 2.282, 8.076], [7.412, 4.955, 3.403], [7.848, 7.267, 1.117], [1.033, 6.878, 5.67], [7.935, 0.703, 9.443], [4.67, 9.605, 8.848], [9.158, 9.709, 6.217], [5.372, 0.303, 1.639], [6.812, 0.096, 3.724], [5.133, 4.635, 7.82], [2.496, 0.099, 2.224], [2.741, 4.794, 5.354], [4.96, 7.622, 2.227], [9.587, 1.575, 1.566], [4.249, 3.289, 0.45], [1.16, 6.643, 8.294], [0.159, 4.326, 6.739], [1.881, 9.531, 7.108], [7.075, 2.683, 0.887], [0.606, 6.198, 0.899], [8.31, 5.74, 8.725], [1.804, 8.632, 0.122], [4.258, 4.987, 2.748], [6.247, 5.276, 0.327], [3.68, 2.401, 6.999], [8.001, 2.533, 6.405], [6.476, 9.25, 6.846], [1.729, 3.595, 1.362], [6.299, 7.514, 8.836]], "Si": [[0.825, 0.311, 6.076], [1.614, 7.063, 9.8], [2.655, 3.059, 0.144], [7.231, 6.503, 9.71], [5.114, 3.149, 7.1], [9.466, 3.005, 5.962], [1.804, 5.93, 4.633], [7.181, 6.201, 4.393], [4.43, 6.531, 3.261], [2.648, 0.74, 3.678], [5.502, 0.874, 3.18], [8.498, 1.983, 0.428], [5.444, 8.524, 7.871]]}}, "run_times": ["a learned potential's quench at 7 K/ps in LAMMPS, 4 melts to a run, 4 runs (399 atoms): 5,058 to 5,168 s each on 4 vCPUs (Intel Xeon).", "a learned potential's quench of 6 small cells in LAMMPS (79 atoms): 340 s on 4 vCPUs (Intel Xeon).", "r²SCAN relaxation, 6 runs (79 to 81 atoms): 20 to 86 s each on 16 vCPUs (Intel Xeon).", "r²SCAN single point, 6 runs (79 to 81 atoms): 11 to 31 s each on 16 vCPUs (Intel Xeon).", "HSE06 single point, 6 runs (79 to 81 atoms): 48 to 131 s each on 16 vCPUs (Intel Xeon)."]}